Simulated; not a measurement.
{"series": "Adsorption of SiF4 on hydroxylated HfO₂", "what_changes": "its form and face", "about": "These values are gathered from the members' own records, and the series may have further members that aren't given here. A pair of members is compared in the methods that have both. The methods disagree on it if two put it in opposite orders, each by more than any stated margin, and it's otherwise too close to tell if one is within that margin. Signs are counted likewise. A percentage is null where the mean size is within the margin. Agreement between methods doesn't show that they're right.", "quantities": [{"quantity": "adsorption energy, in eV", "methods_and_checks": ["Plane-wave PAW DFT, with one adsorbate in a periodic slab's cell. A learned potential proposed the poses, r²SCAN+rVV10 relaxed the best, and the other functionals took its lowest structure, which they relaxed again on metals and left as it was elsewhere, so another form may be lower in them. Each value is for the lowest structure found in which the adsorbate stays whole, counted from the clean slab and the free adsorbate, and is negative for binding. A member that reacted in every start, or in effect in its lowest structure, is missing. Reactions weren't searched for and no barrier was calculated, so a member with no remark on a lower product may be only metastable too. Members can also differ in their cell, as each one's coverage shows, and unlike surfaces in their slab's thickness and in how fully they're ended."], "members": [{"member": "hydroxylated monoclinic HfO₂(-111), with 2.3 terminal OH and 2.3 bridging OH per nm²", "note": "0.8 per nm²; F bonded to the surface's Hf at 2.16 Å, hydrogen-bonded; its class is unchecked against measurements", "r²SCAN+rVV10": -2.29, "rev-vdW-DF2": -1.75, "RPBE-D3": -1.26, "HSE06-D3": -2.19, "ωB97M-V": -2.27}, {"member": "hydroxylated monoclinic HfO₂(001), with 7.6 bridging OH per nm²", "note": "0.9 per nm²; F bonded to the surface's Hf at 2.17 Å, hydrogen-bonded; its class is unchecked against measurements", "r²SCAN+rVV10": -1.53, "rev-vdW-DF2": -1.15, "RPBE-D3": -0.85, "HSE06-D3": -1.49, "ωB97M-V": -1.54}, {"member": "amorphous HfO₂ with 6.7 OH per nm²", "note": "0.8 per nm²; F bonded to the surface's Hf at 2.17 Å, hydrogen-bonded, reaching below the outermost atoms; its class is unchecked against measurements", "r²SCAN+rVV10": -1.64, "rev-vdW-DF2": -1.21, "RPBE-D3": -0.82, "HSE06-D3": -1.54, "ωB97M-V": -1.62}], "agreement": {"margin": 0.05, "all methods": {"on_each_member's_sign": {"agree": 3, "disagree": 0}, "on_each_pair's_order": {"agree": 2, "disagree": 0, "too_close_to_tell": 1}}, "rev-vdW-DF2 against r²SCAN+rVV10": {"on_each_member's_sign": {"agree": 3, "disagree": 0}, "on_each_pair's_order": {"agree": 3, "disagree": 0}, "mean_difference": 0.45, "mean_absolute_difference_as_percent_of_the_mean_size": 24.7, "mean_absolute_difference_in_changes_between_members_as_percent_of_their_mean_size": 21.1}, "RPBE-D3 against r²SCAN+rVV10": {"on_each_member's_sign": {"agree": 3, "disagree": 0}, "on_each_pair's_order": {"agree": 2, "disagree": 0, "too_close_to_tell": 1}, "mean_difference": 0.843, "mean_absolute_difference_as_percent_of_the_mean_size": 46.3, "mean_absolute_difference_in_changes_between_members_as_percent_of_their_mean_size": 46.1}, "HSE06-D3 against r²SCAN+rVV10": {"on_each_member's_sign": {"agree": 3, "disagree": 0}, "on_each_pair's_order": {"agree": 2, "disagree": 0, "too_close_to_tell": 1}, "mean_difference": 0.08, "mean_absolute_difference_as_percent_of_the_mean_size": 4.4, "mean_absolute_difference_in_changes_between_members_as_percent_of_their_mean_size": 7.9}, "ωB97M-V against r²SCAN+rVV10": {"on_each_member's_sign": {"agree": 3, "disagree": 0}, "on_each_pair's_order": {"agree": 3, "disagree": 0}, "mean_difference": 0.01, "mean_absolute_difference_as_percent_of_the_mean_size": 0.9, "mean_absolute_difference_in_changes_between_members_as_percent_of_their_mean_size": 3.9}}}]}